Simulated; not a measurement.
{"film": "amorphous In–Mg–Zn oxide (In:Mg:Zn = 3:1:2)", "atoms_in_a_cell": {"In": 36, "Mg": 12, "Zn": 24, "O": 90}, "method": "Plane-wave PAW calculations in our DFT code, on periodic amorphous cells of 52 to 72 metal atoms, which a learned potential quenched and r²SCAN relaxed. The other methods are single points there, and the nuclei are at rest. DD-PBE0 has 1/ε∞ of exact exchange, and HISS is a double range-separated hybrid. DD-RSH-CAM has Thomas and Fermi's range here, counting any filled outer d shells, which isn't fitted to ε(q) as the published method's is. In the gaps that share is 0.265 and that range 1.26 Å⁻¹, while for ε∞ DD-PBE0's share is 1.11 over r²SCAN's ε∞ of the cell. The structures are from the one k-point (¼, ¼, ¼), and the levels and masses from a 2×2×2 mesh that includes Γ. Permittivities are by perturbation theory, with the field on a shifted 2×2×2 mesh in r²SCAN, and at that one k-point in DD-PBE0, which lowered a hybrid's ε∞ by 1% in a cell of InGaZnO₄. The middle of the smooth cutoff is at 540 eV, or 510 in the hybrids and 570 in TASK, and the ageing's trials were at 330.", "film's_making": "The film is modelled by 6 cubic and periodic cells of 162 atoms, with no surface and no hydrogen of their own. They're fully oxidised (In at +3, Mg at +2, Zn at +2), so no cation dopes them, and they have no carriers. A learned potential cooled each from a melt, at 30 K/ps from 1,900 to 700 K, at no pressure. Its cations began mixed at random, and cells so small can't show whether they would separate. 1 more of this film's cells was dropped for beginning to crystallise. r²SCAN relaxed the cells to zero pressure, though a cube keeps a shear stress, mostly of 1 to 2 GPa, and aged them: it put a vacancy (neutral, and +2) or a proton at each O, or a hydride beside each metal atom, relaxed, undid that and relaxed again, and kept forms that were over 0.04 eV lower with no O–O or metal–metal bond. A wider search can still find lower ones. A sputtered or ALD film isn't made so, and its structure may differ.", "definitions": "The gap is from the highest filled level to the lowest empty one. The former is a localised tail state, so it isn't a Tauc gap. An edge's zero is the electrostatic potential within 0.5 Å of the O nuclei, less the free atom's, as a mean. It depends on the PAW datasets, so only changes between films in one method mean anything. Those aren't band offsets, since the zero moves with O's neighbours, as a core level does. The mass is the mean of three at the conduction band's minimum, with no carriers. The ions' part is harmonic and at fixed strain, and one soft mode can raise it greatly, so a film's is its cells' median. A metal atom is bonded to each O within 2.65 Å for In, 2.65 Å for Mg and 2.5 Å for Zn. The number of atoms that a state is spread over is the inverse of the sum of their shares' squares. Bragg strength is the mean of the three largest |⟨exp(ik·r)⟩|², and crystal-like atoms are counted by Steinhardt's q₆, each for the more ordered of the cations and the anions. A cell that passed 0.35 or 25% was dropped.", "known_errors": "The following tests are of the same methods in amorphous In–Ga–Zn oxides, and not in this film. In one cell of InGaZnO₄, Γ alone gave gaps within 0.05 eV (1.1%) of this mesh's in r²SCAN, TASK, HSE06, PBE0, DD-RSH-CAM and G₀W₀, and finer meshes raised r²SCAN's ε∞ by 0.4%. G₀W₀'s gap there, at Γ, was 21% wider from HSE06 than from r²SCAN. Before any ageing, eight cells of InGaZnO₄ that were three times as large had mean gaps at Γ 11 ± 4% narrower in r²SCAN and 7 ± 2% in HSE06 than eight of 168 atoms (with standard errors). So the gap isn't converged in size, probably since a larger cell holds a deeper tail state. In r²SCAN those cells were 1.3 ± 0.8% denser, and their mean bonds 0.1 to 0.2% longer. For ten cells drawn at random across the films, r²SCAN in VASP (at 600 eV, with its own PAW datasets) gave gaps at Γ 1.2 to 2.7% narrower than our DFT code's, and pressures of 0.8 to 1.1 GPa, which our DFT code's stiffnesses turn into 0.8 to 1.2% more volume. With harder datasets, at 750 eV and Γ alone, one of them had −0.6 GPa.", "lab_check": "Measured amorphous oxides with Sn, Si or Mg were compared with the nearest of our films, or with a mean of two. Films with W, Al, Hf or any other added cation weren't checked, nor were any masses, edges or permittivities. Four densities, of In–Si and In–Sn oxides, were 7.2% off in r²SCAN (root mean square), and their changes by 60% of the measured ones, which misses our bars of 5 and 50%. In–Si's three were 5 to 9% too high and In–Sn's 4% too low, but they were measured in different ways. With no bar set, ours were 16 and 21% denser than an ALD Sn–Zn oxide and SnO₂ from solution. The peaks of nine In–O, Sn–O and Zn–O bond lengths were 0.8% off (root mean square), within our bar of 2%. Against six measured gaps of oxides with Sn or Mg, HSE06's were 17 to 45% too narrow (31% on average), which misses our bar of 15%, r²SCAN's 63% and TASK's 36%, while DD-RSH-CAM's were on average 18% too wide. HISS's and DD-PBE0's were 12 and 15% off, either way (root mean squares). No method gave the changes from film to film better than guessing none, though the papers' ways of reading a gap differ by about as much as their films do. A measured gap is an extrapolated onset, which leaves out the tail states that set these.", "cell": 2, "structure_in_r²SCAN": {"cube's_side_Å": 12.6694, "positions_Å": ["In 5.446 12.516 6.811", "In 9.118 5.492 11.286", "In 11.327 2.052 2.984", "In 8.830 0.462 11.632", "In 4.580 8.059 0.890", "In 4.341 7.340 8.473", "In 3.015 10.140 8.784", "In 7.860 2.645 5.738", "In 11.988 7.322 4.282", "In 5.326 1.089 10.417", "In 8.609 12.629 7.729", "In 2.746 0.099 12.026", "In 11.138 6.350 8.074", "In 7.168 11.467 4.355", "In 9.012 6.608 5.475", "In 0.369 10.730 3.659", "In 5.313 5.771 5.829", "In 12.290 12.118 7.813", "In 7.451 5.773 8.217", "In 7.338 2.950 9.214", "In 3.595 2.862 5.076", "In 4.293 2.875 0.984", "In 10.261 12.531 4.941", "In 11.991 1.138 10.832", "In 5.954 7.925 3.780", "In 11.138 4.001 5.823", "In 12.282 5.803 0.764", "In 2.338 0.917 2.789", "In 8.134 9.506 0.031", "In 1.664 5.554 6.188", "In 6.729 5.855 0.733", "In 1.484 6.145 9.761", "In 2.305 7.633 3.240", "In 0.562 1.579 5.426", "In 7.117 9.085 6.941", "In 6.313 7.963 10.784", "Mg 6.025 12.276 0.676", "Mg 2.809 1.082 8.300", "Mg 0.080 9.197 8.748", "Mg 9.280 7.184 1.697", "Mg 2.771 10.366 1.548", "Mg 2.333 3.055 10.836", "Mg 4.401 10.339 11.488", "Mg 3.552 4.273 8.506", "Mg 5.053 5.054 10.888", "Mg 0.745 2.558 0.559", "Mg 9.354 4.436 3.344", "Mg 0.739 4.342 3.175", "Zn 12.139 9.182 1.229", "Zn 0.696 10.806 11.063", "Zn 0.242 3.193 8.291", "Zn 5.496 1.052 3.797", "Zn 1.684 8.317 11.695", "Zn 1.891 9.005 6.213", "Zn 9.523 11.303 1.961", "Zn 5.375 2.709 7.428", "Zn 8.191 1.366 2.402", "Zn 10.573 9.566 6.466", "Zn 11.968 12.352 0.758", "Zn 4.165 10.308 4.382", "Zn 6.970 10.887 9.602", "Zn 2.519 5.397 0.289", "Zn 9.406 8.397 9.295", "Zn 6.721 4.468 3.316", "Zn 10.366 10.964 10.412", "Zn 3.979 5.247 3.156", "Zn 10.198 2.853 8.997", "Zn 2.305 11.931 6.150", "Zn 10.323 2.895 0.027", "Zn 9.605 9.129 3.815", "Zn 11.043 8.103 11.582", "Zn 7.116 2.748 12.458", "O 2.506 1.697 0.761", "O 9.073 6.773 7.600", "O 1.611 11.802 2.253", "O 4.098 2.077 2.985", "O 8.731 2.091 7.774", "O 0.681 12.502 12.020", "O 5.117 11.962 4.793", "O 10.566 4.783 12.648", "O 1.121 6.369 11.868", "O 8.688 4.502 9.457", "O 3.631 12.013 7.679", "O 4.094 11.637 0.499", "O 11.022 8.609 8.101", "O 3.969 9.230 2.764", "O 11.502 10.924 1.942", "O 5.392 4.492 1.815", "O 3.510 8.820 7.250", "O 0.571 3.610 6.251", "O 3.213 1.328 10.285", "O 12.614 9.270 11.977", "O 0.736 2.241 3.306", "O 5.194 6.647 12.133", "O 6.686 4.144 7.073", "O 5.700 11.739 10.747", "O 6.958 11.157 7.461", "O 2.614 11.085 10.595", "O 5.132 4.194 4.527", "O 6.085 9.413 12.293", "O 10.740 12.313 11.801", "O 10.402 11.597 6.946", "O 2.282 10.463 4.902", "O 1.070 9.137 2.408", "O 12.093 10.966 9.555", "O 8.858 8.794 5.787", "O 4.653 9.027 9.818", "O 2.576 0.973 4.940", "O 5.550 1.515 0.034", "O 8.667 1.959 0.622", "O 9.121 4.412 5.393", "O 1.738 3.968 9.197", "O 11.559 9.361 4.702", "O 8.743 11.924 9.702", "O 5.781 1.750 5.650", "O 1.350 7.443 5.188", "O 7.925 2.909 3.596", "O 1.092 10.351 7.502", "O 10.111 2.191 10.841", "O 9.937 7.160 3.616", "O 1.031 4.335 1.209", "O 3.530 5.890 9.749", "O 6.096 7.252 7.140", "O 11.857 1.429 8.740", "O 11.103 7.512 0.807", "O 7.135 4.517 11.823", "O 0.556 2.659 11.344", "O 8.170 7.186 12.260", "O 11.192 4.183 8.010", "O 6.098 1.100 8.368", "O 11.697 1.722 0.947", "O 3.586 4.058 12.030", "O 10.477 6.814 10.173", "O 3.091 9.148 12.648", "O 11.286 4.098 3.423", "O 9.102 10.980 3.950", "O 12.387 12.277 4.904", "O 7.052 6.293 4.628", "O 8.081 11.655 0.407", "O 9.037 9.214 1.846", "O 9.911 0.556 2.929", "O 11.249 6.164 5.876", "O 7.334 1.651 10.781", "O 5.235 3.427 9.545", "O 6.117 6.276 9.636", "O 6.199 9.594 4.961", "O 3.602 5.621 7.055", "O 8.268 5.414 2.097", "O 3.239 6.494 1.725", "O 7.540 8.995 9.144", "O 0.594 6.362 7.900", "O 6.390 7.659 1.852", "O 1.565 8.368 9.724", "O 3.475 2.671 7.234", "O 1.221 0.608 7.225", "O 9.591 9.376 11.132", "O 6.706 0.063 2.642", "O 0.411 6.341 2.835", "O 11.079 1.918 5.259", "O 4.201 6.915 4.326", "O 8.225 0.385 5.617", "O 2.383 4.532 4.338"], "greatest_shear_stress_from_being_held_cubic_GPa": 1.1}, "network_in_r²SCAN": {"percent_of_atoms_by_their_number_of_bonds": {"In": {"5": 50, "6": 50}, "Mg": {"4": 50, "5": 33, "6": 17}, "Zn": {"4": 67, "5": 33}, "O": {"3": 9, "4": 84, "5": 7}}, "bonds'_quartiles_Å": {"In–O": [2.11, 2.165, 2.232], "Mg–O": [1.98, 2.048, 2.108], "Zn–O": [1.961, 2.003, 2.057]}, "percent_of_linked_polyhedra_that_share": {"a corner": 76, "an edge": 24, "a face": 1}, "radius_of_a_cell's_widest_void_to_the_nuclei_Å": 2.5, "Bragg_strength": 0.22, "percent_of_crystal-like_atoms": 2, "mean_Bader_charges_e": {"In": 1.91, "Mg": 1.75, "Zn": 1.28, "O": -1.34}}, "edge_states_in_HSE06": {"highest_filled": {"atoms_that_it_is_spread_over": 16, "percent_on": {"In": 4, "Mg": 1, "Zn": 8, "O": 88}}, "lowest_empty": {"atoms_that_it_is_spread_over": 142, "percent_on": {"In": 31, "Mg": 5, "Zn": 14, "O": 50}}}, "warnings_on_these_values": ["permittivities: soft_polar_mode", "DD-PBE0's ε∞: coarse_field_mesh"], "values": {"gap, in eV": {"r²SCAN": 1.27, "TASK": 2.15, "HSE06": 2.3, "HISS": 3.19, "DD-PBE0": 3.13, "DD-RSH-CAM": 3.88}, "valence edge against a reference at the O atoms, in eV": {"r²SCAN": -10.47, "TASK": -11.02, "HSE06": -11.27, "HISS": -12.29, "DD-PBE0": -11.79, "DD-RSH-CAM": -12.59}, "conduction edge against a reference at the O atoms, in eV": {"r²SCAN": -9.21, "TASK": -8.86, "HSE06": -8.97, "HISS": -9.11, "DD-PBE0": -8.66, "DD-RSH-CAM": -8.7}, "electron's effective mass, in m₀": {"r²SCAN": 0.218, "TASK": 0.277, "HSE06": 0.243}, "optical permittivity ε∞": {"r²SCAN": 4.33, "DD-PBE0": 3.86}, "ions' part of the static permittivity": {"r²SCAN": 10.1}, "density, in g/cm³": {"r²SCAN": 6.07}, "mean In–O bond, in Å": {"r²SCAN": 2.184}, "mean Mg–O bond, in Å": {"r²SCAN": 2.053}, "mean Zn–O bond, in Å": {"r²SCAN": 2.026}, "mean number of bonds of In": {"r²SCAN": 5.5}, "mean number of bonds of Mg": {"r²SCAN": 4.67}, "mean number of bonds of Zn": {"r²SCAN": 4.33}, "mean number of bonds of O": {"r²SCAN": 3.98}}, "ageing_in_r²SCAN": {"trials": 595, "distinct_lower_forms_found,_summed_over_their_rounds": 2, "lower_forms_taken": 1, "each_cell's_fall_in_energy_eV": [0.44], "like_trials_afterwards_at_random_sites": 24, "falls_of_over_0.04_eV_in_those": []}, "note_on_the_runs": "A run of the ageing, or of its test, holds up to about 50 relaxations, of which only the longest gives the steps and atoms below. A figure in a warning there is one run's.", "run_times": ["anneals by molecular dynamics, and relaxations with a learned potential, and not DFT, 3 runs (162 atoms): 89 to 756 s each on one shared H100.", "r²SCAN relaxation of the atoms and the volume, in our DFT code, 2 runs (162 atoms): 36 to 103 s each on 16 vCPUs (AMD EPYC, Intel Xeon).", "rough r²SCAN relaxations that age the cell, in our DFT code, 199 runs (161 to 163 atoms): 120 to 1,731 s each on 8 vCPUs (AMD EPYC, Intel Xeon).", "r²SCAN relaxations of the ageing's lower forms, in our DFT code (162 atoms): 41 s on 16 vCPUs (Intel Xeon).", "permittivities by perturbation theory, in r²SCAN and then DD-PBE0, in our DFT code (162 atoms): 74 s on one H100.", "single points in r²SCAN, TASK, HSE06, HISS, DD-PBE0, DD-RSH-CAM, with the search for lower states, in our DFT code (162 atoms): 166 s on one H100.", "effective masses by perturbation theory, in r²SCAN, TASK and HSE06, in our DFT code (162 atoms): 27 s on one H100.", "r²SCAN relaxations that test the cell's ageing, in our DFT code (163 atoms): 2,420 s on 16 vCPUs (Intel Xeon)."]}